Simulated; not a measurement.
{"material": "Cmce CoGe₂(201) on R-3c LaAlO₃(10-14)", "family": "metals on semiconductors and insulators", "design": {"substrate": "LaAlO3", "film": "CoGe2", "fit": 1}, "method": "One abrupt interface between two stoichiometric slabs in vacuum, at 0 K, with the film strained to the substrate. Indices are on the axes of each space group's standard setting. Each crystal was relaxed beforehand in r²SCAN+rVV10 in VASP. The learned potential PET-MAD ranked its faces and endings, and with D3 chose the arrangement, and but for magnetic metals and some other magnets set the film's thinning and inner displacements and each slab's far face, which DFT holds as they are. r²SCAN+rVV10 in our DFT code (PAW, 480 eV, dipole correction) relaxed up to 6 Å on each side of the interface, and the same atoms of each slab alone, for up to three pairs of endings. The values are those of the pair with the highest work of separation less the cost of its two cuts, which is the potential's less what the bare slabs gain in DFT. Band edges are those of the unstrained bulk crystals in HSE06, plus any spin–orbit shift from r²SCAN in VASP, lined up by the atoms' potentials in each slab's middle, and followed to the interface along any field there.", "check_against_measurements": {"summary": "The barriers were compared with published measurements on 249 pairs, whatever face was measured and with a pair's two barriers related by its measured gap, and were 0.45 eV off for electrons and 0.53 for holes (root mean square), with the largest misses on wide gaps. Their differences between two substrates under one metal beat predicting none, though for electrons only narrowly without the gaps of over 5 eV, but those between two metals on one substrate didn't: they were 0.44 eV off against 0.38, though 70% of those measured at 0.2 eV or more had the right sign. The works were compared with those of 62 pairs, mostly from liquid drops on ceramics or glass and then raised by 28% (the median by which the solid metals' calculated surface energies exceed their liquids' measured surface tensions), and were 0.76 J/m² too high on average, most of all on nitrides, SiC and diamond, and their differences were worse than predicting none (1.04 against 0.54 J/m²). The dipole is unchecked. Where two metals' barriers were calculated to differ by 0.65 eV or more, the measured difference was typically a third of that, so a ranking of metals is the calculation's, and may not hold in real contacts. The 25 electron barriers that were calculated at 0.6 eV or less, with 1.5 eV or more for holes, were 0.5 eV too low on average. About a fifth of the library was added after this comparison: most of its magnets, ordered alloys and semimetals, every crystal of over 24 atoms, and those with Pr, Nd or a noble gas. Eleven electron barriers with those metals, seven of them Cr's, were then 0.77 eV off, or 0.43 without Cr on BN, which was 2.2 eV too low. Three more were stopped unfinished.", "properties": {"electron barrier": {"bar": "missed, with an error in a change of substrate of 0.63 eV, against a bar of 0.40 and 1.31 for predicting no change", "least_change_taken_as_resolved": "0.65 eV"}, "hole barrier": {"bar": "missed, with an error in a change of substrate of 0.80 eV, against a bar of 0.40 and 1.71 for predicting no change", "least_change_taken_as_resolved": "0.8 eV"}}, "failed": {"a barrier's change between two metals on one substrate": "an error of 0.44 eV, against a bar of 0.40 and 0.38 for predicting no change", "work of separation": "an error in a change of 1.04 J/m², against a bar of 0.45 and 0.54 for predicting no change"}}, "known_limit": "Against measurements of liquid metals on crystals with a gap, this method's works of separation did worse than predicting no change. They are those of ideal, clean faces, and can be many times the measured ones, above all on diamond, SiC and nitrides.", "warnings": ["Nothing tests how far the two crystals would react in time, or whether this interface could be grown. Other faces, endings or oxygen contents can give very different values."], "caution": "Some of these results are doubtful; see the notes after them.", "substrate": {"formula": "LaAlO3", "space_group": "R-3c", "lattice_lengths_A": [5.35, 5.35, 13.066], "face": "(10-14)", "cells_in_the_ending": 1, "outer_planes_before_relaxing": "O₂, La₂Al₂O₂ at 1.3 Å, O₄ at 2.6 Å (the cut goes through a plane of O₄, and leaves it partly filled, with O₂)", "on_the_relaxed_bare_face": "each element's outermost atom lies at a depth of 0.0 Å for O, 0.9 Å for La and 1.1 Å for Al", "hse06_gap_eV": 5.24, "r2scan_rvv10_gap_without_spin_orbit_coupling_eV": 4.34, "spin_orbit_coupling_included": true, "bare_ionisation_energy_eV": 7.54, "bare_electron_affinity_eV": 2.3}, "film": {"formula": "CoGe2", "space_group": "Cmce", "lattice_lengths_A": [10.748, 5.582, 5.584], "face": "(201)", "cells_in_the_ending": 1, "outer_planes_before_relaxing": "CoGe, CoGe₂ at 0.4 Å, Ge at 0.7 Å, CoGe at 2.1 Å", "on_the_relaxed_bare_face": "each element's outermost atom lies at a depth of 0.0 Å for Ge and 0.4 Å for Co", "note": "The lattice lengths are the unstrained crystal's, and the bare levels the strained film's.", "bare_work_function_eV": 4.77}, "fit": "2 cells of CoGe₂(201) on 2 of LaAlO₃(10-14), with [010] along [1-210], in 80.9 Å² and 212 atoms; the film is strained by −2.5% and −4.2% in the plane and +3.0% along its normal", "values": {"electron_barrier_eV": 1.6, "hole_barrier_eV": 3.64, "work_of_separation_J_per_m2": 0.82, "shortest_distance_across_A": 1.94, "interface_dipole_eV": 0.87}, "standard_errors": {}, "definitions": {"electron_barrier_eV": "The substrate's conduction edge less the Fermi level.", "hole_barrier_eV": "The Fermi level less the substrate's valence edge.", "work_of_separation_J_per_m2": "The energy to part the interface into two relaxed slabs, with the film still strained.", "shortest_distance_across_A": "The shortest distance between an atom of the substrate and one of the film.", "interface_dipole_eV": "How far joining raises the film's levels against the substrate's, from where a common vacuum level puts them."}, "search": ["the learned potential PET-MAD, with D3's dispersion, relaxed 64 placings of 3 pairs of endings, and has a work of separation of 0.95 J/m² for this one", "LaAlO₃ ends, before relaxing and in one cell of its face, in O₂, La₂Al₂O₂ at 1.3 Å, O₄ at 2.6 Å (the cut goes through a plane of O₄, and leaves it partly filled, with O₂)", "CoGe₂ ends, before relaxing and in one cell of its face, in CoGe, CoGe₂ at 0.4 Å, Ge at 0.7 Å, CoGe at 2.1 Å"], "other_endings": ["in the same DFT with LaAlO₃ ending in O₂, La₂Al₂O₂ at 1.4 Å, O₄ at 2.7 Å (the cut goes through a plane of O₄, and leaves it partly filled, with O₂), which ranks 0.06 J/m² behind: electron barrier 1.67 eV, hole barrier 3.58 eV, dipole +0.89 eV and work of separation 0.92 J/m², with a bare ionisation energy of 7.46 eV for LaAlO₃ and Ge–O nearest across (its joined cell's furthest atom, of O, moved 0.42 Å)", "in the same DFT with LaAlO₃ ending in O₂, La₂Al₂O₂ at 1.4 Å, O₄ at 2.7 Å (the cut goes through a plane of O₄, and leaves it partly filled, with O₂), which ranks 0.10 J/m² behind: electron barrier 1.54 eV, hole barrier 3.70 eV, dipole +0.81 eV and work of separation 0.83 J/m², with a bare ionisation energy of 7.66 eV for LaAlO₃ and Co–O nearest across (its joined cell's furthest atom, of O, moved 0.57 Å)"], "bonding": "shortest distance across 1.94 Å (Co–O, the film's atom first); contacts within 1.17 times their covalent radii and 0.7 Å of both atoms' shortest: Co–O 2.5 per nm² at 1.94–1.99 Å, Ge–O 1.2 per nm² at 2.00 Å, Ge–La 4.9 per nm² at 3.15–3.51 Å, Co–La 1.2 per nm² at 3.68 Å", "structure": {"cell_A": [[5.35, 0.0, 0.0], [0.0, 15.117, 0.0], [0.0, 0.0, 44.8]], "symbols": "O O La La Al Al O O O O O O La La Al Al O O O O O O La La Al Al O O O O O O La La Al Al O O O O O O La La Al Al O O O O O O La La Al Al O O O O O O La La Al Al O O O O O O La La Al Al O O O O O O La La Al Al O O O O O O La La Al Al O O O O O O La La Al Al O O O O O O La La Al Al O O O O O O La La Al Al O O O O O O La La Al Al O O O O Ge Co Ge Ge Co Ge Ge Co Ge Ge Co Ge Ge Co Ge Ge Co Ge Ge Co Ge Ge Co Ge Ge Co Ge Ge Co Ge Ge Co Ge Ge Co Ge Ge Co Ge Ge Co Ge Ge Co Ge Ge Co Ge Ge Co Ge Ge Co Ge Ge Co Ge Ge Co Ge Ge Co Ge Ge Co Ge Ge Co Ge Ge Co Ge", "substrate_atoms": 140, "positions_from_the_learned_potential_A": [[1.68, 3.75, 7.16], [3.67, 15.09, 7.16], [2.67, 1.84, 8.11], [2.68, 5.62, 8.11], [5.14, 7.52, 8.25], [0.21, 3.74, 8.25], [0.04, 1.84, 8.13], [5.31, 5.63, 8.13], [3.91, 3.7, 9.26], [1.44, 7.48, 9.26], [4.16, 0.0, 9.76], [1.19, 3.78, 9.76], [5.34, 5.63, 10.86], [0.01, 1.85, 10.86], [2.68, 3.74, 10.84], [2.67, 7.52, 10.84], [2.75, 5.63, 10.84], [2.6, 1.85, 10.84], [1.22, 7.45, 12.06], [4.13, 3.67, 12.05], [1.47, 3.82, 12.32], [3.88, 0.04, 12.32], [2.67, 1.86, 13.52], [2.67, 5.64, 13.52], [5.35, 7.53, 13.52], [5.35, 3.75, 13.52], [0.15, 1.86, 13.52], [5.2, 5.64, 13.52], [3.94, 3.65, 14.78], [1.41, 7.43, 14.78], [4.09, 0.08, 14.93], [1.26, 3.86, 14.93], [5.35, 5.65, 16.19], [5.35, 1.87, 16.19], [2.67, 3.76, 16.19], [2.67, 7.54, 16.19], [2.83, 5.65, 16.19], [2.52, 1.87, 16.19], [1.26, 7.43, 17.45], [4.09, 3.65, 17.45], [1.41, 3.87, 17.6], [3.94, 0.09, 17.6], [2.67, 1.88, 18.86], [2.67, 5.65, 18.86], [5.35, 7.54, 18.86], [5.35, 3.76, 18.86], [0.15, 1.88, 18.86], [5.2, 5.65, 18.86], [3.9, 3.69, 20.08], [1.45, 7.48, 20.08], [4.13, 0.06, 20.33], [1.23, 3.84, 20.33], [5.34, 5.67, 21.5], [5.34, 1.9, 21.49], [2.69, 3.78, 21.54], [2.66, 7.54, 21.55], [2.75, 5.67, 21.53], [2.61, 1.89, 21.56], [1.2, 7.49, 22.68], [4.15, 3.77, 22.66], [1.5, 3.86, 23.14], [3.84, 0.02, 23.12], [2.62, 1.83, 24.28], [2.7, 5.64, 24.34], [0.13, 15.1, 24.07], [5.24, 3.78, 24.09], [0.07, 1.9, 24.09], [5.28, 5.67, 24.21], [3.88, 3.62, 25.32], [1.51, 7.58, 25.32], [1.68, 11.31, 7.16], [3.67, 7.53, 7.16], [2.67, 9.4, 8.11], [2.68, 13.18, 8.11], [5.14, 15.08, 8.25], [0.21, 11.3, 8.25], [0.04, 9.4, 8.13], [5.31, 13.18, 8.13], [3.91, 11.26, 9.26], [1.44, 15.04, 9.26], [4.16, 7.56, 9.76], [1.19, 11.34, 9.76], [5.34, 13.19, 10.86], [0.01, 9.41, 10.86], [2.68, 11.3, 10.84], [2.67, 15.08, 10.84], [2.75, 13.19, 10.84], [2.6, 9.41, 10.84], [1.22, 15.01, 12.06], [4.13, 11.23, 12.05], [1.47, 11.38, 12.32], [3.88, 7.6, 12.32], [2.67, 9.42, 13.52], [2.67, 13.2, 13.52], [5.35, 15.09, 13.52], [5.35, 11.31, 13.52], [0.15, 9.42, 13.52], [5.2, 13.2, 13.52], [3.94, 11.21, 14.78], [1.41, 14.98, 14.78], [4.09, 7.64, 14.93], [1.26, 11.42, 14.93], [5.35, 13.21, 16.19], [5.35, 9.43, 16.19], [2.67, 11.32, 16.19], [2.67, 15.1, 16.19], [2.83, 13.21, 16.19], [2.52, 9.43, 16.19], [1.26, 14.99, 17.45], [4.09, 11.21, 17.45], [1.41, 11.43, 17.6], [3.94, 7.65, 17.6], [2.67, 9.43, 18.86], [2.67, 13.21, 18.86], [5.35, 15.1, 18.86], [5.35, 11.32, 18.86], [0.15, 9.43, 18.86], [5.2, 13.21, 18.86], [3.89, 11.24, 20.07], [1.47, 15.03, 20.04], [4.12, 7.62, 20.34], [1.23, 11.38, 20.33], [5.34, 13.23, 21.49], [0.02, 9.44, 21.5], [2.69, 11.33, 21.54], [2.66, 15.11, 21.52], [2.74, 13.22, 21.54], [2.6, 9.43, 21.57], [1.14, 15.08, 22.56], [4.17, 11.28, 22.63], [1.52, 11.34, 23.14], [3.85, 7.56, 23.17], [2.7, 9.47, 24.27], [2.68, 13.26, 24.29], [0.13, 7.56, 24.12], [5.24, 11.34, 24.07], [0.01, 9.44, 24.14], [5.35, 13.22, 24.1], [3.85, 11.39, 25.23], [1.56, 15.11, 25.14], [5.29, 15.01, 37.64], [3.82, 13.27, 37.28], [2.36, 11.38, 37.38], [5.16, 11.33, 37.37], [1.06, 1.88, 37.14], [2.69, 0.23, 37.1], [4.54, 1.62, 35.73], [1.05, 0.09, 35.29], [2.44, 13.27, 35.34], [5.1, 13.26, 35.33], [1.09, 11.34, 35.14], [1.93, 2.31, 35.01], [2.93, 11.08, 33.65], [3.76, 2.04, 33.37], [2.38, 0.11, 33.31], [5.1, 0.12, 33.31], [3.75, 13.29, 33.26], [0.24, 11.83, 32.96], [1.93, 13.06, 31.69], [3.76, 11.58, 31.36], [2.47, 2.08, 31.36], [5.11, 2.08, 31.36], [1.09, 0.16, 31.26], [4.6, 13.78, 30.99], [2.95, 15.03, 29.64], [1.09, 13.52, 29.48], [5.04, 11.61, 29.23], [2.45, 11.62, 29.32], [3.79, 2.12, 29.4], [0.31, 0.65, 28.93], [2.08, 1.98, 27.68], [3.85, 0.49, 27.42], [5.18, 13.63, 27.27], [2.4, 13.63, 27.45], [3.75, 11.62, 27.13], [4.76, 2.54, 26.73], [2.61, 7.45, 37.64], [1.14, 5.71, 37.28], [5.04, 3.82, 37.38], [2.48, 3.77, 37.37], [3.73, 9.44, 37.14], [0.02, 7.79, 37.1], [1.86, 9.18, 35.73], [3.73, 7.65, 35.29], [5.12, 5.71, 35.34], [2.42, 5.7, 35.33], [3.76, 3.79, 35.14], [4.6, 9.87, 35.01], [0.26, 3.52, 33.65], [1.08, 9.59, 33.37], [5.05, 7.67, 33.31], [2.42, 7.68, 33.31], [1.08, 5.74, 33.26], [2.92, 4.27, 32.96], [4.61, 5.51, 31.69], [1.1, 4.03, 31.41], [5.12, 9.64, 31.33], [2.4, 9.64, 31.33], [3.74, 7.72, 31.28], [1.9, 6.24, 30.99], [0.24, 7.44, 29.57], [3.76, 6.0, 29.52], [2.4, 4.03, 29.38], [5.1, 4.05, 29.35], [1.08, 9.62, 29.29], [2.94, 8.16, 28.88], [4.66, 9.43, 27.54], [1.12, 7.95, 27.2], [2.5, 5.89, 27.49], [5.03, 5.95, 27.29], [1.04, 4.04, 27.38], [1.89, 10.18, 27.18]], "relaxed_positions_A": [[1.68, 3.75, 7.16], [3.67, 15.09, 7.16], [2.67, 1.84, 8.11], [2.68, 5.62, 8.11], [5.14, 7.52, 8.25], [0.21, 3.74, 8.25], [0.04, 1.84, 8.13], [5.31, 5.63, 8.13], [3.91, 3.7, 9.26], [1.44, 7.48, 9.26], [4.16, 0.0, 9.76], [1.19, 3.78, 9.76], [5.34, 5.63, 10.86], [0.01, 1.85, 10.86], [2.68, 3.74, 10.84], [2.67, 7.52, 10.84], [2.75, 5.63, 10.84], [2.6, 1.85, 10.84], [1.22, 7.45, 12.06], [4.13, 3.67, 12.05], [1.47, 3.82, 12.32], [3.88, 0.04, 12.32], [2.67, 1.86, 13.52], [2.67, 5.64, 13.52], [5.35, 7.53, 13.52], [5.35, 3.75, 13.52], [0.15, 1.86, 13.52], [5.2, 5.64, 13.52], [3.94, 3.65, 14.78], [1.41, 7.43, 14.78], [4.09, 0.08, 14.93], [1.26, 3.86, 14.93], [5.35, 5.65, 16.19], [5.35, 1.87, 16.19], [2.67, 3.76, 16.19], [2.67, 7.54, 16.19], [2.83, 5.65, 16.19], [2.52, 1.87, 16.19], [1.26, 7.43, 17.45], [4.09, 3.65, 17.45], [1.41, 3.87, 17.6], [3.94, 0.09, 17.6], [2.67, 1.88, 18.86], [2.67, 5.65, 18.86], [5.35, 7.54, 18.86], [5.35, 3.76, 18.86], [0.15, 1.88, 18.86], [5.2, 5.65, 18.86], [3.89, 3.69, 20.07], [1.46, 7.48, 20.07], [4.13, 0.06, 20.33], [1.22, 3.85, 20.34], [5.35, 5.67, 21.53], [5.35, 1.89, 21.51], [2.69, 3.78, 21.55], [2.67, 7.54, 21.55], [2.76, 5.67, 21.54], [2.6, 1.89, 21.55], [1.21, 7.5, 22.68], [4.16, 3.78, 22.66], [1.5, 3.85, 23.15], [3.86, 0.01, 23.11], [2.64, 1.83, 24.28], [2.7, 5.64, 24.36], [0.15, 15.11, 24.09], [5.24, 3.77, 24.1], [0.06, 1.89, 24.08], [5.3, 5.67, 24.21], [3.87, 3.62, 25.32], [1.54, 7.58, 25.32], [1.68, 11.31, 7.16], [3.67, 7.53, 7.16], [2.67, 9.4, 8.11], [2.68, 13.18, 8.11], [5.14, 15.08, 8.25], [0.21, 11.3, 8.25], [0.04, 9.4, 8.13], [5.31, 13.18, 8.13], [3.91, 11.26, 9.26], [1.44, 15.04, 9.26], [4.16, 7.56, 9.76], [1.19, 11.34, 9.76], [5.34, 13.19, 10.86], [0.01, 9.41, 10.86], [2.68, 11.3, 10.84], [2.67, 15.08, 10.84], [2.75, 13.19, 10.84], [2.6, 9.41, 10.84], [1.22, 15.01, 12.06], [4.13, 11.23, 12.05], [1.47, 11.38, 12.32], [3.88, 7.6, 12.32], [2.67, 9.42, 13.52], [2.67, 13.2, 13.52], [5.35, 15.09, 13.52], [5.35, 11.31, 13.52], [0.15, 9.42, 13.52], [5.2, 13.2, 13.52], [3.94, 11.21, 14.78], [1.41, 14.98, 14.78], [4.09, 7.64, 14.93], [1.26, 11.42, 14.93], [5.35, 13.21, 16.19], [5.35, 9.43, 16.19], [2.67, 11.32, 16.19], [2.67, 15.1, 16.19], [2.83, 13.21, 16.19], [2.52, 9.43, 16.19], [1.26, 14.99, 17.45], [4.09, 11.21, 17.45], [1.41, 11.43, 17.6], [3.94, 7.65, 17.6], [2.67, 9.43, 18.86], [2.67, 13.21, 18.86], [5.35, 15.1, 18.86], [5.35, 11.32, 18.86], [0.15, 9.43, 18.86], [5.2, 13.21, 18.86], [3.88, 11.24, 20.05], [1.48, 15.03, 20.03], [4.13, 7.62, 20.34], [1.22, 11.38, 20.34], [5.34, 13.23, 21.51], [0.02, 9.44, 21.51], [2.69, 11.33, 21.54], [2.66, 15.11, 21.52], [2.75, 13.21, 21.53], [2.61, 9.43, 21.57], [1.15, 15.08, 22.57], [4.18, 11.29, 22.62], [1.51, 11.34, 23.14], [3.86, 7.56, 23.18], [2.69, 9.46, 24.28], [2.69, 13.26, 24.29], [0.15, 7.56, 24.14], [5.23, 11.34, 24.08], [0.02, 9.45, 24.16], [5.35, 13.22, 24.11], [3.83, 11.38, 25.22], [1.59, 15.11, 25.14], [5.27, 15.07, 37.73], [3.8, 13.33, 37.37], [2.35, 11.44, 37.47], [5.15, 11.39, 37.46], [1.04, 1.93, 37.24], [2.68, 0.29, 37.19], [4.52, 1.68, 35.82], [1.04, 0.15, 35.38], [2.43, 13.33, 35.43], [5.08, 13.32, 35.42], [1.07, 11.4, 35.23], [1.91, 2.36, 35.1], [2.92, 11.14, 33.74], [3.74, 2.09, 33.46], [2.36, 0.17, 33.4], [5.08, 0.17, 33.4], [3.74, 13.35, 33.35], [0.23, 11.88, 33.05], [1.92, 13.09, 31.76], [3.75, 11.61, 31.47], [2.45, 2.11, 31.44], [5.1, 2.11, 31.44], [1.09, 0.18, 31.31], [4.59, 13.81, 31.06], [2.93, 15.04, 29.73], [1.07, 13.55, 29.53], [5.02, 11.62, 29.31], [2.44, 11.63, 29.39], [3.79, 2.12, 29.47], [0.3, 0.67, 28.97], [2.06, 1.98, 27.75], [3.84, 0.48, 27.49], [5.14, 13.6, 27.34], [2.42, 13.64, 27.51], [3.72, 11.64, 27.14], [4.71, 2.58, 26.81], [2.6, 7.51, 37.73], [1.13, 5.77, 37.37], [5.02, 3.88, 37.47], [2.47, 3.83, 37.46], [3.72, 9.49, 37.24], [0.01, 7.84, 37.19], [1.85, 9.23, 35.82], [3.71, 7.71, 35.38], [5.11, 5.77, 35.43], [2.41, 5.76, 35.42], [3.75, 3.84, 35.23], [4.59, 9.92, 35.1], [0.24, 3.58, 33.74], [1.07, 9.65, 33.46], [5.04, 7.73, 33.4], [2.41, 7.73, 33.4], [1.07, 5.79, 33.35], [2.91, 4.33, 33.05], [4.59, 5.53, 31.77], [1.09, 4.06, 31.51], [5.12, 9.67, 31.4], [2.39, 9.66, 31.4], [3.75, 7.74, 31.35], [1.88, 6.28, 31.05], [0.23, 7.48, 29.66], [3.74, 6.03, 29.57], [2.4, 4.05, 29.46], [5.08, 4.07, 29.46], [1.07, 9.62, 29.33], [2.91, 8.18, 28.91], [4.67, 9.47, 27.62], [1.12, 7.93, 27.23], [2.47, 5.87, 27.53], [5.03, 5.98, 27.41], [1.0, 4.03, 27.47], [1.87, 10.2, 27.23]], "largest_force_eV_per_A": 0.042}, "notes_on_the_results": {"warnings": ["LaAlO₃'s bare levels, and so the dipole, are those of its partly filled plane, and may be far from a real surface's. So may the line-up, where the crystals hardly bond."]}, "run_times": ["structure search with the learned potential PET-MAD and D3 (212 atoms): 876 s on 16 vCPUs (AMD EPYC).", "r²SCAN+rVV10 potentials and edges of a bulk crystal in our DFT code (10 atoms): 9 s on 16 vCPUs (Intel Xeon).", "HSE06 band edges of a bulk crystal in our DFT code (10 atoms): 6 s on 16 vCPUs (AMD EPYC).", "r²SCAN+rVV10 relaxation of a slab in our DFT code, 7 runs (72 to 212 atoms): 97 to 1,707 s each on 16 vCPUs (AMD EPYC, Intel Xeon).", "r²SCAN+rVV10 single point of a slab in our DFT code, 7 runs (72 to 212 atoms): 80 to 595 s each on 16 vCPUs (AMD EPYC, Intel Xeon)."]}